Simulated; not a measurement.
{"material": "R3m GeTe(11-20) on P-31m CaSb₂O₆(10-11)", "family": "junctions of semiconductors and insulators", "design": {"substrate": "CaSb2O6", "film": "GeTe", "fit": 1}, "method": "One abrupt interface between two stoichiometric slabs in vacuum, at 0 K, with the film strained to the substrate. Indices are on the axes of each space group's standard setting. Each crystal was relaxed beforehand in r²SCAN+rVV10 in VASP. The learned potential PET-MAD ranked its faces and endings, and with D3 chose the arrangement, and but for magnetic metals and some other magnets set the film's thinning and inner displacements and each slab's far face, which DFT holds as they are. r²SCAN+rVV10 in our DFT code (PAW, 480 eV, dipole correction) relaxed up to 6 Å on each side of the interface, and the same atoms of each slab alone, for up to three pairs of endings. The values are those of the pair with the highest work of separation less the cost of its two cuts, which is the potential's less what the bare slabs gain in DFT. Band edges are those of the unstrained bulk crystals in HSE06, plus any spin–orbit shift, lined up by the atoms' potentials in each slab's middle, and followed to the interface along any field there. The spin–orbit shifts of GeTe are HSE06's own, on that build. They're how far the whole zone's edges move, against the mean potential, when the coupling is turned on. The spin–orbit shifts of CaSb₂O₆ are from r²SCAN in VASP.", "check_against_measurements": {"summary": "The valence offsets were compared with published measurements on 103 pairs, whatever face was measured, and the conduction offsets on 40, many of them derived from measured gaps. They were 0.91 and 0.93 eV off (root mean square). Half of the valence offsets were within 0.38 eV, but 19 missed by over 1 eV, and the worst by 3.9 eV. Sorted afterwards, those with a face that is said to be made neutral by a partly filled plane, or with a warning of a field, did no better than predicting no change, and those with a gap of over 6 eV were about 1.2 eV off. The work and the dipole are unchecked. About a fifth of the library was added after this comparison: most of its magnets, ordered alloys and semimetals, every crystal of over 24 atoms, and those with Pr, Nd or a noble gas.", "properties": {"valence offset": {"bar": "missed, with a mean error in a change of 0.92 eV, against a bar of 0.35 and 1.76 for predicting no change", "least_change_taken_as_resolved": "0.95 eV"}, "conduction offset": {"bar": "missed, with a mean error in a change of 0.70 eV, against a bar of 0.35 and 1.42 for predicting no change", "least_change_taken_as_resolved": "0.95 eV"}}}, "known_limit": "Our DFT code often warns that a k-mesh, which is shifted off Γ, lacks the crystal's symmetry. For 107 bulk crystals with that warning, the HSE06 gaps were within 0.1 eV of VASP's. Its effect on the slabs is untested.", "warnings": ["Nothing tests how far the two crystals would react in time, or whether this interface could be grown. Other faces, endings or oxygen contents can give very different values."], "caution": "Some of these results are doubtful; see the notes after them.", "substrate": {"formula": "CaSb2O6", "space_group": "P-31m", "lattice_lengths_A": [5.253, 5.253, 4.989], "face": "(10-11)", "cells_in_the_ending": 1, "outer_planes_before_relaxing": "O₂, SbO at 0.8 Å, CaO at 1.3 Å, Sb at 1.7 Å", "on_the_relaxed_bare_face": "each element's outermost atom lies at a depth of 0.0 Å for O, 0.7 Å for Sb and 1.1 Å for Ca", "hse06_gap_eV": 4.8, "r2scan_rvv10_gap_without_spin_orbit_coupling_eV": 3.64, "spin_orbit_coupling_included": true, "bare_ionisation_energy_eV": 8.9, "bare_electron_affinity_eV": 4.1}, "film": {"formula": "GeTe", "space_group": "R3m", "lattice_lengths_A": [4.177, 4.177, 10.751], "face": "(11-20)", "cells_in_the_ending": 1, "outer_planes_before_relaxing": "GeTe, GeTe at 2.1 Å", "on_the_relaxed_bare_face": "each element's outermost atom lies at a depth of 0.0 Å for Te and 0.2 Å for Ge", "note": "The lattice lengths are the unstrained crystal's, and the bare levels the strained film's.", "hse06_gap_eV": 0.6, "r2scan_rvv10_gap_without_spin_orbit_coupling_eV": 0.55, "spin_orbit_coupling_included": true, "bare_ionisation_energy_eV": 4.7, "bare_electron_affinity_eV": 4.1}, "fit": "4 cells of GeTe(11-20) on 3 of CaSb₂O₆(10-11), with [1-100] along [11-2-3], in 106.4 Å² and 250 atoms; the film is strained by +4.6% and −1.9% in the plane and +0.3% along its normal", "values": {"valence_offset_eV": 3.47, "conduction_offset_eV": -0.72, "work_of_separation_J_per_m2": 0.51, "shortest_distance_across_A": 1.81, "interface_dipole_eV": -0.73, "alignment": "straddling (type I), with the lower conduction edge in GeTe and the higher valence edge in GeTe"}, "standard_errors": {}, "definitions": {"valence_offset_eV": "The film's valence edge less the substrate's.", "conduction_offset_eV": "The film's conduction edge less the substrate's.", "work_of_separation_J_per_m2": "The energy to part the interface into two relaxed slabs, with the film still strained.", "shortest_distance_across_A": "The shortest distance between an atom of the substrate and one of the film.", "interface_dipole_eV": "How far joining raises the film's levels against the substrate's, from where a common vacuum level puts them."}, "search": ["the learned potential PET-MAD, with D3's dispersion, relaxed 32 placings, and has a work of separation of 0.57 J/m² for this one", "CaSb₂O₆ ends, before relaxing and in one cell of its face, in O₂, SbO at 0.8 Å, CaO at 1.3 Å, Sb at 1.7 Å", "GeTe ends, before relaxing and in one cell of its face, in GeTe, GeTe at 2.1 Å"], "other_endings": [], "bonding": "shortest distance across 1.81 Å (Ge–O, the film's atom first); contacts within 1.17 times their covalent radii and 0.7 Å of both atoms' shortest: Ge–O 1.9 per nm² at 1.81–1.95 Å, Ge–Sb 0.9 per nm² at 2.83 Å, Te–Sb 1.9 per nm² at 2.97–3.16 Å, Te–Ca 0.9 per nm² at 3.64 Å", "structure": {"cell_A": [[-2.626, 6.752, 0.0], [-13.132, -6.752, 0.0], [0.0, 0.0, 56.0]], "symbols": "O O Sb O Ca O Sb O O O O Sb O Ca O Sb O O O O Sb O Ca O Sb O O O O Sb O Ca O Sb O O O O Sb O Ca O Sb O O O O Sb O Ca O Sb O O O O Sb O Ca O Sb O O O O Sb O Ca O Sb O O O O Sb O Ca O Sb O O O O Sb O Ca O Sb O O O O Sb O Ca O Sb O O O O Sb O Ca O Sb O O O O Sb O Ca O Sb O O O O Sb O Ca O Sb O O O O Sb O Ca O Sb O O O O Sb O Ca O Sb O O O O Sb O Ca O Sb O O O O Sb O Ca O Sb O O Ge Te Ge Te Ge Te Ge Te Ge Te Ge Te Ge Te Ge Te Ge Te Ge Te Ge Te Ge Te Ge Te Ge Te Ge Te Ge Te Ge Te Ge Te Ge Te Ge Te Ge Te Ge Te Ge Te Ge Te Ge Te Ge Te Ge Te Ge Te Ge Te Ge Te Ge Te Ge Te Ge Te Ge Te Ge Te Ge Te Ge Te Ge Te Ge Te Ge Te Ge Te Ge Te Ge Te Ge Te", "substrate_atoms": 162, "positions_from_the_learned_potential_A": [[-6.81, 1.98, 6.85], [-3.27, 5.96, 6.99], [-5.32, 0.88, 7.58], [-4.31, 2.65, 7.61], [-5.1, 4.92, 7.98], [-8.78, 0.29, 8.22], [-7.87, 2.08, 8.49], [-7.18, 3.91, 8.92], [-6.26, 1.15, 9.28], [-4.29, 5.02, 10.17], [-8.61, 2.29, 10.35], [-5.25, -2.65, 10.78], [-4.29, -0.92, 11.06], [-5.25, 1.25, 11.38], [-6.22, 3.4, 11.64], [-5.25, 5.13, 11.91], [-7.19, 0.21, 12.3], [-6.22, -2.53, 12.53], [-9.54, 1.33, 13.53], [-3.32, -1.41, 13.77], [-7.88, 0.42, 14.15], [-6.91, 2.14, 14.42], [-5.25, -2.44, 14.71], [-0.97, -0.28, 15.0], [-5.25, 1.44, 15.27], [-4.56, 3.27, 15.66], [-8.85, 0.53, 15.89], [-6.91, 4.4, 16.89], [-5.95, 1.66, 17.13], [-5.25, 3.49, 17.51], [-4.29, 5.21, 17.78], [-7.88, 0.62, 18.07], [-8.85, 2.79, 18.36], [-5.25, -2.24, 18.63], [-4.56, -0.42, 19.02], [-6.22, 3.6, 19.25], [-6.91, 0.71, 20.26], [-5.95, -2.03, 20.49], [-5.25, -0.2, 20.86], [-9.54, 1.54, 21.18], [-5.22, 3.68, 21.41], [-3.6, -0.93, 21.72], [-7.87, 0.85, 22.01], [-7.14, 2.66, 22.45], [-0.97, -0.12, 22.59], [-4.25, 3.75, 23.59], [-8.56, 1.05, 23.91], [-7.82, 2.87, 24.31], [-4.29, -2.16, 24.71], [-10.59, 0.0, 24.62], [-6.18, 2.22, 25.21], [-5.1, 3.97, 25.36], [-4.51, 5.72, 25.75], [-8.91, 2.98, 26.1], [-1.55, 1.98, 6.85], [-11.15, -0.79, 6.99], [-13.2, -5.87, 7.58], [-12.19, -4.1, 7.61], [-12.98, -1.83, 7.98], [-3.53, 0.29, 8.22], [-2.62, 2.08, 8.49], [-1.93, 3.91, 8.92], [-1.0, 1.15, 9.28], [-12.17, -1.73, 10.17], [-3.36, 2.29, 10.35], [-2.62, 4.1, 10.78], [-14.8, -0.92, 11.06], [-13.13, -5.5, 11.38], [-14.1, -3.35, 11.64], [-13.13, -1.62, 11.91], [-1.93, 0.21, 12.3], [-3.59, 4.22, 12.53], [-4.29, 1.33, 13.53], [-13.83, -1.41, 13.77], [-2.63, 0.42, 14.15], [-1.66, 2.14, 14.42], [-2.63, 4.31, 14.71], [-11.47, -0.28, 15.0], [-13.13, -5.31, 15.27], [-12.44, -3.48, 15.66], [-3.59, 0.53, 15.89], [-14.79, -2.35, 16.89], [-0.69, 1.66, 17.13], [-13.13, -3.26, 17.51], [-12.17, -1.54, 17.78], [-2.63, 0.62, 18.07], [-3.59, 2.79, 18.36], [-2.63, 4.51, 18.63], [-15.06, -0.42, 19.02], [-14.1, -3.16, 19.25], [-1.66, 0.71, 20.26], [-3.32, 4.72, 20.49], [-2.63, 6.55, 20.86], [-4.29, 1.51, 21.13], [-13.13, -3.05, 21.49], [-14.1, -0.89, 21.73], [-2.63, 0.79, 21.98], [-1.91, 2.62, 22.37], [-11.48, -0.09, 22.59], [-12.21, -2.95, 23.79], [-3.36, 0.99, 23.8], [-2.58, 2.79, 24.23], [-14.77, -2.23, 24.63], [-5.31, -0.02, 24.77], [-0.94, 2.02, 25.03], [-13.14, -2.98, 25.62], [-12.2, -1.06, 26.03], [-3.58, 2.8, 25.93], [-9.43, -4.77, 6.85], [-5.9, -0.79, 6.99], [-10.58, 0.88, 7.58], [-9.56, 2.65, 7.61], [-7.73, -1.83, 7.98], [-14.04, 0.29, 8.22], [-10.5, -4.67, 8.49], [-9.81, -2.84, 8.92], [-11.51, 1.15, 9.28], [-6.91, -1.73, 10.17], [-11.24, -4.46, 10.35], [-10.5, -2.65, 10.78], [-9.54, -0.92, 11.06], [-10.5, 1.25, 11.38], [-8.85, -3.35, 11.64], [-7.88, -1.62, 11.91], [-12.44, 0.21, 12.3], [-11.47, -2.53, 12.53], [-12.17, -5.42, 13.53], [-8.57, -1.41, 13.77], [-13.13, 0.42, 14.15], [-9.54, -4.61, 14.42], [-10.51, -2.44, 14.71], [-6.22, -0.28, 15.0], [-10.51, 1.44, 15.27], [-7.19, -3.48, 15.66], [-14.1, 0.53, 15.89], [-9.54, -2.35, 16.89], [-11.2, 1.66, 17.13], [-7.88, -3.26, 17.51], [-6.91, -1.54, 17.78], [-13.13, 0.62, 18.07], [-11.47, -3.97, 18.36], [-10.51, -2.24, 18.63], [-9.81, -0.42, 19.02], [-8.85, -3.16, 19.25], [-12.17, 0.71, 20.26], [-11.2, -2.03, 20.49], [-10.5, -0.2, 20.86], [-12.18, -5.22, 21.17], [-7.88, -3.05, 21.42], [-8.85, -0.88, 21.76], [-13.14, 0.84, 21.99], [-9.82, -4.08, 22.42], [-6.22, -0.08, 22.62], [-6.85, -2.98, 23.67], [-13.76, 0.99, 23.88], [-10.53, -3.89, 24.29], [-9.59, -2.11, 24.5], [-2.7, 6.63, 24.72], [-8.77, -4.48, 25.12], [-7.89, -2.68, 25.33], [-7.16, -1.02, 25.8], [-11.39, -3.92, 26.03], [-4.42, -0.77, 48.94], [-7.42, 1.1, 49.15], [-8.44, -0.64, 47.26], [-6.07, -2.29, 47.12], [-4.27, -0.62, 44.8], [-7.36, 1.1, 44.87], [-8.26, -0.55, 42.8], [-6.0, -2.26, 42.8], [-4.32, -0.55, 40.7], [-7.32, 1.11, 40.7], [-8.26, -0.55, 38.61], [-6.0, -2.26, 38.61], [-4.32, -0.55, 36.51], [-7.32, 1.11, 36.51], [-8.26, -0.55, 34.42], [-6.0, -2.26, 34.42], [-4.21, -0.64, 32.31], [-7.27, 1.09, 32.46], [-8.15, -0.75, 29.94], [-5.82, -2.37, 29.97], [-4.14, -0.82, 28.28], [-6.98, 0.95, 28.16], [-1.8, 2.61, 48.94], [-4.79, 4.47, 49.15], [-5.82, 2.74, 47.26], [-3.45, 1.09, 47.12], [-1.64, 2.76, 44.8], [-4.73, 4.48, 44.87], [-5.63, 2.83, 42.8], [-3.38, 1.11, 42.8], [-1.69, 2.83, 40.7], [-4.69, 4.49, 40.7], [-5.63, 2.83, 38.61], [-3.38, 1.11, 38.61], [-1.69, 2.83, 36.51], [-4.69, 4.49, 36.51], [-5.63, 2.83, 34.42], [-3.38, 1.11, 34.42], [-1.57, 2.79, 32.25], [-4.66, 4.45, 32.42], [-5.7, 2.5, 30.14], [-3.32, 0.97, 30.19], [-1.3, 2.76, 27.91], [-4.69, 4.26, 28.35], [-12.3, -0.77, 48.94], [-12.67, -5.66, 49.15], [-3.19, 6.11, 47.26], [-13.95, -2.29, 47.12], [-12.15, -0.62, 44.8], [-12.61, -5.65, 44.87], [-3.01, 6.2, 42.8], [-13.88, -2.26, 42.8], [-12.2, -0.55, 40.7], [-12.57, -5.64, 40.7], [-3.01, 6.2, 38.61], [-13.88, -2.26, 38.61], [-12.2, -0.55, 36.51], [-12.57, -5.64, 36.51], [-3.01, 6.2, 34.42], [-13.88, -2.26, 34.42], [-12.06, -0.6, 32.23], [-12.52, -5.66, 32.32], [-2.89, 6.13, 30.08], [-13.75, -2.34, 30.11], [-12.03, -0.83, 27.8], [-12.36, -5.81, 28.12], [-9.68, 2.61, 48.94], [-10.05, -2.28, 49.15], [-11.07, -4.01, 47.26], [-11.33, 1.09, 47.12], [-9.52, 2.76, 44.8], [-9.99, -2.28, 44.87], [-10.89, -3.93, 42.8], [-11.26, 1.11, 42.8], [-9.57, 2.83, 40.7], [-9.94, -2.26, 40.7], [-10.89, -3.93, 38.61], [-11.26, 1.11, 38.61], [-9.57, 2.83, 36.51], [-9.94, -2.26, 36.51], [-10.89, -3.93, 34.42], [-11.26, 1.11, 34.42], [-9.5, 2.68, 32.24], [-9.89, -2.3, 32.36], [-10.66, -4.08, 29.96], [-11.04, 1.05, 30.27], [-9.21, 2.41, 27.94], [-9.52, -2.33, 28.07]], "relaxed_positions_A": [[-6.81, 1.98, 6.85], [-3.27, 5.96, 6.99], [-5.32, 0.88, 7.58], [-4.31, 2.65, 7.61], [-5.1, 4.92, 7.98], [-8.78, 0.29, 8.22], [-7.87, 2.08, 8.49], [-7.18, 3.91, 8.92], [-6.26, 1.15, 9.28], [-4.29, 5.02, 10.17], [-8.61, 2.29, 10.35], [-5.25, -2.65, 10.78], [-4.29, -0.92, 11.06], [-5.25, 1.25, 11.38], [-6.22, 3.4, 11.64], [-5.25, 5.13, 11.91], [-7.19, 0.21, 12.3], [-6.22, -2.53, 12.53], [-9.54, 1.33, 13.53], [-3.32, -1.41, 13.77], [-7.88, 0.42, 14.15], [-6.91, 2.14, 14.42], [-5.25, -2.44, 14.71], [-0.97, -0.28, 15.0], [-5.25, 1.44, 15.27], [-4.56, 3.27, 15.66], [-8.85, 0.53, 15.89], [-6.91, 4.4, 16.89], [-5.95, 1.66, 17.13], [-5.25, 3.49, 17.51], [-4.29, 5.21, 17.78], [-7.88, 0.62, 18.07], [-8.85, 2.79, 18.36], [-5.25, -2.24, 18.63], [-4.56, -0.42, 19.02], [-6.22, 3.6, 19.25], [-6.91, 0.71, 20.26], [-5.95, -2.03, 20.49], [-5.26, -0.2, 20.87], [-9.54, 1.53, 21.16], [-5.22, 3.68, 21.44], [-3.61, -0.93, 21.7], [-7.88, 0.84, 22.01], [-7.16, 2.65, 22.44], [-0.98, -0.13, 22.58], [-4.26, 3.73, 23.59], [-8.57, 1.05, 23.89], [-7.83, 2.86, 24.3], [-4.29, -2.17, 24.67], [-10.61, 0.0, 24.65], [-6.2, 2.19, 25.19], [-5.11, 3.95, 25.37], [-4.5, 5.7, 25.71], [-8.92, 2.96, 26.08], [-1.55, 1.98, 6.85], [-11.15, -0.79, 6.99], [-13.2, -5.87, 7.58], [-12.19, -4.1, 7.61], [-12.98, -1.83, 7.98], [-3.53, 0.29, 8.22], [-2.62, 2.08, 8.49], [-1.93, 3.91, 8.92], [-1.0, 1.15, 9.28], [-12.17, -1.73, 10.17], [-3.36, 2.29, 10.35], [-2.62, 4.1, 10.78], [-14.8, -0.92, 11.06], [-13.13, -5.5, 11.38], [-14.1, -3.35, 11.64], [-13.13, -1.62, 11.91], [-1.93, 0.21, 12.3], [-3.59, 4.22, 12.53], [-4.29, 1.33, 13.53], [-13.83, -1.41, 13.77], [-2.63, 0.42, 14.15], [-1.66, 2.14, 14.42], [-2.63, 4.31, 14.71], [-11.47, -0.28, 15.0], [-13.13, -5.31, 15.27], [-12.44, -3.48, 15.66], [-3.59, 0.53, 15.89], [-14.79, -2.35, 16.89], [-0.69, 1.66, 17.13], [-13.13, -3.26, 17.51], [-12.17, -1.54, 17.78], [-2.63, 0.62, 18.07], [-3.59, 2.79, 18.36], [-2.63, 4.51, 18.63], [-15.06, -0.42, 19.02], [-14.1, -3.16, 19.25], [-1.66, 0.71, 20.26], [-3.32, 4.72, 20.49], [-2.63, 6.55, 20.86], [-4.29, 1.51, 21.12], [-13.14, -3.05, 21.52], [-14.1, -0.89, 21.72], [-2.64, 0.79, 21.97], [-1.93, 2.62, 22.35], [-11.48, -0.1, 22.58], [-12.21, -2.95, 23.78], [-3.35, 0.98, 23.79], [-2.59, 2.78, 24.23], [-14.77, -2.25, 24.6], [-5.3, -0.02, 24.76], [-0.94, 2.0, 24.99], [-13.15, -2.99, 25.6], [-12.25, -1.1, 26.05], [-3.59, 2.76, 25.91], [-9.43, -4.77, 6.85], [-5.9, -0.79, 6.99], [-10.58, 0.88, 7.58], [-9.56, 2.65, 7.61], [-7.73, -1.83, 7.98], [-14.04, 0.29, 8.22], [-10.5, -4.67, 8.49], [-9.81, -2.84, 8.92], [-11.51, 1.15, 9.28], [-6.91, -1.73, 10.17], [-11.24, -4.46, 10.35], [-10.5, -2.65, 10.78], [-9.54, -0.92, 11.06], [-10.5, 1.25, 11.38], [-8.85, -3.35, 11.64], [-7.88, -1.62, 11.91], [-12.44, 0.21, 12.3], [-11.47, -2.53, 12.53], [-12.17, -5.42, 13.53], [-8.57, -1.41, 13.77], [-13.13, 0.42, 14.15], [-9.54, -4.61, 14.42], [-10.51, -2.44, 14.71], [-6.22, -0.28, 15.0], [-10.51, 1.44, 15.27], [-7.19, -3.48, 15.66], [-14.1, 0.53, 15.89], [-9.54, -2.35, 16.89], [-11.2, 1.66, 17.13], [-7.88, -3.26, 17.51], [-6.91, -1.54, 17.78], [-13.13, 0.62, 18.07], [-11.47, -3.97, 18.36], [-10.51, -2.24, 18.63], [-9.81, -0.42, 19.02], [-8.85, -3.16, 19.25], [-12.17, 0.71, 20.26], [-11.2, -2.03, 20.49], [-10.5, -0.2, 20.86], [-12.18, -5.22, 21.16], [-7.88, -3.06, 21.45], [-8.85, -0.88, 21.74], [-13.15, 0.84, 21.99], [-9.83, -4.09, 22.4], [-6.23, -0.1, 22.61], [-6.86, -3.0, 23.65], [-13.76, 0.99, 23.87], [-10.53, -3.89, 24.28], [-9.59, -2.11, 24.46], [-2.7, 6.61, 24.71], [-8.78, -4.49, 25.1], [-7.9, -2.68, 25.31], [-7.14, -1.03, 25.76], [-11.39, -3.92, 26.01], [-4.31, -0.78, 48.8], [-7.31, 1.08, 49.01], [-8.33, -0.65, 47.12], [-5.96, -2.3, 46.98], [-4.15, -0.63, 44.66], [-7.25, 1.09, 44.73], [-8.15, -0.56, 42.66], [-5.89, -2.28, 42.65], [-4.21, -0.56, 40.56], [-7.2, 1.1, 40.56], [-8.15, -0.56, 38.47], [-5.89, -2.28, 38.46], [-4.21, -0.56, 36.37], [-7.2, 1.1, 36.37], [-8.15, -0.56, 34.28], [-5.89, -2.28, 34.28], [-4.15, -0.66, 32.25], [-7.2, 1.07, 32.31], [-8.13, -0.76, 29.89], [-5.79, -2.36, 29.94], [-4.2, -0.81, 28.24], [-7.0, 0.95, 28.12], [-1.69, 2.6, 48.8], [-4.68, 4.46, 49.01], [-5.71, 2.72, 47.12], [-3.33, 1.08, 46.98], [-1.53, 2.75, 44.66], [-4.62, 4.46, 44.73], [-5.52, 2.81, 42.66], [-3.26, 1.1, 42.65], [-1.58, 2.81, 40.56], [-4.58, 4.48, 40.56], [-5.52, 2.81, 38.47], [-3.26, 1.1, 38.46], [-1.58, 2.81, 36.37], [-4.58, 4.48, 36.37], [-5.52, 2.81, 34.28], [-3.26, 1.1, 34.28], [-1.45, 2.79, 32.16], [-4.6, 4.44, 32.25], [-5.69, 2.44, 30.07], [-3.31, 0.96, 30.12], [-1.28, 2.67, 27.89], [-4.78, 4.25, 28.31], [-12.19, -0.78, 48.8], [-12.56, -5.67, 49.01], [-3.08, 6.1, 47.12], [-13.84, -2.3, 46.98], [-12.03, -0.63, 44.66], [-12.5, -5.66, 44.73], [-2.89, 6.19, 42.66], [-13.77, -2.28, 42.65], [-12.09, -0.56, 40.56], [-12.46, -5.65, 40.56], [-2.89, 6.19, 38.47], [-13.77, -2.28, 38.46], [-12.09, -0.56, 36.37], [-12.46, -5.65, 36.37], [-2.89, 6.19, 34.28], [-13.77, -2.28, 34.28], [-11.98, -0.61, 32.16], [-12.41, -5.67, 32.18], [-2.74, 6.1, 30.01], [-13.61, -2.37, 29.94], [-12.02, -0.81, 27.81], [-12.28, -5.84, 28.07], [-9.56, 2.6, 48.8], [-9.93, -2.29, 49.01], [-10.96, -4.03, 47.12], [-11.21, 1.08, 46.98], [-9.41, 2.75, 44.66], [-9.87, -2.29, 44.73], [-10.77, -3.94, 42.66], [-11.14, 1.1, 42.65], [-9.46, 2.81, 40.56], [-9.83, -2.28, 40.56], [-10.77, -3.94, 38.47], [-11.14, 1.1, 38.46], [-9.46, 2.81, 36.37], [-9.83, -2.28, 36.37], [-10.77, -3.94, 34.28], [-11.14, 1.1, 34.28], [-9.42, 2.67, 32.2], [-9.81, -2.31, 32.23], [-10.59, -4.1, 29.92], [-10.97, 1.03, 30.2], [-9.23, 2.45, 27.93], [-9.5, -2.32, 28.01]], "largest_force_eV_per_A": 0.031}, "notes_on_the_results": {"warnings": ["The joined cell has next to no gap in r²SCAN, so the offsets depend on how the states there are filled.", "The comparison with measurements had no search of the whole zone, and took every spin–orbit shift from r²SCAN, so it doesn't test how the edges of GeTe are found here."]}, "run_times": ["structure search with the learned potential PET-MAD and D3 (250 atoms): 704 s on 16 vCPUs (AMD EPYC).", "r²SCAN+rVV10 potentials and edges of a bulk crystal in our DFT code, 2 runs (2 to 9 atoms): 4 to 11 s each on 16 vCPUs (AMD EPYC).", "HSE06 band edges of a bulk crystal in our DFT code, 2 runs (2 to 9 atoms): 10 to 11 s each on 16 vCPUs (AMD EPYC).", "r²SCAN+rVV10 relaxation of a slab in our DFT code, 3 runs (88 to 250 atoms): 184 to 1,643 s each on 16 vCPUs (AMD EPYC, Intel Xeon).", "r²SCAN+rVV10 single point of a slab in our DFT code (250 atoms): 481 s on 60 vCPUs (Intel Xeon).", "r²SCAN+rVV10 single point of a slab in our DFT code, 2 runs (88 to 162 atoms): 96 to 142 s each on 16 vCPUs (AMD EPYC).", "HSE06 band edges of CaSb₂O₆, at listed points and over the zone, in our DFT code (9 atoms): 9 s on 16 vCPUs (Intel Xeon).", "HSE06 band edges of GeTe, at listed points and over the zone, in our DFT code (2 atoms): 11 s on 16 vCPUs (AMD EPYC).", "HSE06 band edges of GeTe over the zone, without and with spin–orbit coupling, each started from r²SCAN, in our DFT code (2 atoms): 110 s on 16 vCPUs (Intel Xeon)."]}